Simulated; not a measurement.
{"material": "Pmmn Ag₃Sn(021) on Fm-3m Ba₂MgWO₆(111)", "family": "metals on semiconductors and insulators", "design": {"substrate": "Ba2MgWO6", "film": "Ag3Sn", "fit": 1}, "method": "One abrupt interface between two stoichiometric slabs in vacuum, at 0 K, with the film strained to the substrate. Indices are on the axes of each space group's standard setting. Each crystal was relaxed beforehand in r²SCAN+rVV10 in VASP. The learned potential PET-MAD ranked its faces and endings, and with D3 chose the arrangement, and but for magnetic metals and some other magnets set the film's thinning and inner displacements and each slab's far face, which DFT holds as they are. r²SCAN+rVV10 in our DFT code (PAW, 480 eV, dipole correction) relaxed up to 6 Å on each side of the interface, and the same atoms of each slab alone, for up to three pairs of endings. The values are those of the pair with the highest work of separation less the cost of its two cuts, which is the potential's less what the bare slabs gain in DFT. Band edges are those of the unstrained bulk crystals in HSE06, plus any spin–orbit shift from r²SCAN in VASP, lined up by the atoms' potentials in each slab's middle, and followed to the interface along any field there.", "check_against_measurements": {"summary": "The barriers were compared with published measurements on 249 pairs, whatever face was measured and with a pair's two barriers related by its measured gap, and were 0.45 eV off for electrons and 0.53 for holes (root mean square), with the largest misses on wide gaps. Their differences between two substrates under one metal beat predicting none, though for electrons only narrowly without the gaps of over 5 eV, but those between two metals on one substrate didn't: they were 0.44 eV off against 0.38, though 70% of those measured at 0.2 eV or more had the right sign. The works were compared with those of 62 pairs, mostly from liquid drops on ceramics or glass and then raised by 28% (the median by which the solid metals' calculated surface energies exceed their liquids' measured surface tensions), and were 0.76 J/m² too high on average, most of all on nitrides, SiC and diamond, and their differences were worse than predicting none (1.04 against 0.54 J/m²). The dipole is unchecked. Where two metals' barriers were calculated to differ by 0.65 eV or more, the measured difference was typically a third of that, so a ranking of metals is the calculation's, and may not hold in real contacts. The 25 electron barriers that were calculated at 0.6 eV or less, with 1.5 eV or more for holes, were 0.5 eV too low on average. About a fifth of the library was added after this comparison: most of its magnets, ordered alloys and semimetals, every crystal of over 24 atoms, and those with Pr, Nd or a noble gas. Eleven electron barriers with those metals, seven of them Cr's, were then 0.77 eV off, or 0.43 without Cr on BN, which was 2.2 eV too low. Three more were stopped unfinished.", "properties": {"electron barrier": {"bar": "missed, with an error in a change of substrate of 0.63 eV, against a bar of 0.40 and 1.31 for predicting no change", "least_change_taken_as_resolved": "0.65 eV"}, "hole barrier": {"bar": "missed, with an error in a change of substrate of 0.80 eV, against a bar of 0.40 and 1.71 for predicting no change", "least_change_taken_as_resolved": "0.8 eV"}}, "failed": {"a barrier's change between two metals on one substrate": "an error of 0.44 eV, against a bar of 0.40 and 0.38 for predicting no change", "work of separation": "an error in a change of 1.04 J/m², against a bar of 0.45 and 0.54 for predicting no change"}}, "known_limit": "Against measurements of liquid metals on crystals with a gap, this method's works of separation did worse than predicting no change. They are those of ideal, clean faces, and can be many times the measured ones, above all on diamond, SiC and nitrides. Our DFT code often warns that a k-mesh, which is shifted off Γ, lacks the crystal's symmetry. For 107 bulk crystals with that warning, the HSE06 gaps were within 0.1 eV of VASP's. Its effect on the slabs is untested.", "warnings": ["Nothing tests how far the two crystals would react in time, or whether this interface could be grown. Other faces, endings or oxygen contents can give very different values."], "caution": "Some of these results are doubtful; see the notes after them.", "substrate": {"formula": "Ba2MgWO6", "space_group": "Fm-3m", "lattice_lengths_A": [8.076, 8.076, 8.076], "face": "(111)", "cells_in_the_ending": 2, "outer_planes_before_relaxing": "Mg, Ba₂O₆ at 1.2 Å, W₂ at 2.3 Å", "on_the_relaxed_bare_face": "each element's outermost atom lies at a depth of 0.0 Å for Mg, 0.6 Å for O, 0.7 Å for Ba and 1.8 Å for W", "hse06_gap_eV": 4.29, "r2scan_rvv10_gap_without_spin_orbit_coupling_eV": 3.31, "spin_orbit_coupling_included": true, "bare_ionisation_energy_eV": 5.01, "bare_electron_affinity_eV": 0.72}, "film": {"formula": "Ag3Sn", "space_group": "Pmmn", "lattice_lengths_A": [4.764, 6.022, 5.165], "face": "(021)", "cells_in_the_ending": 1, "outer_planes_before_relaxing": "Ag₃Sn, Ag₃Sn at 0.9 Å, Ag₃Sn at 2.6 Å", "on_the_relaxed_bare_face": "each element's outermost atom lies at a depth of 0.0 Å for Sn and 0.2 Å for Ag", "note": "The lattice lengths are the unstrained crystal's, and the bare levels the strained film's.", "bare_work_function_eV": 4.45}, "fit": "2 cells of Ag₃Sn(021) on 4 of Ba₂MgWO₆(111), with [100] along [11-2], in 113.0 Å² and 240 atoms; the film is strained by +3.8% and −4.5% in the plane and +0.8% along its normal", "values": {"electron_barrier_eV": 1.45, "hole_barrier_eV": 2.84, "work_of_separation_J_per_m2": 0.95, "shortest_distance_across_A": 2.16, "interface_dipole_eV": 2.28}, "standard_errors": {}, "definitions": {"electron_barrier_eV": "The substrate's conduction edge less the Fermi level.", "hole_barrier_eV": "The Fermi level less the substrate's valence edge.", "work_of_separation_J_per_m2": "The energy to part the interface into two relaxed slabs, with the film still strained.", "shortest_distance_across_A": "The shortest distance between an atom of the substrate and one of the film.", "interface_dipole_eV": "How far joining raises the film's levels against the substrate's, from where a common vacuum level puts them."}, "search": ["the learned potential PET-MAD, with D3's dispersion, relaxed 32 placings, and has a work of separation of 1.05 J/m² for this one", "Ba₂MgWO₆(111) is made neutral by a partly filled outer plane, and ends, before relaxing and in 2 cells of its face, in Mg, Ba₂O₆ at 1.2 Å, W₂ at 2.3 Å", "Ag₃Sn ends, before relaxing and in one cell of its face, in Ag₃Sn, Ag₃Sn at 0.9 Å, Ag₃Sn at 2.6 Å"], "other_endings": [], "bonding": "shortest distance across 2.16 Å (Sn–O, the film's atom first); contacts within 1.17 times their covalent radii and 0.7 Å of both atoms' shortest: Sn–O 1.8 per nm² at 2.16–2.28 Å, Ag–O 0.9 per nm² at 2.42 Å, Ag–Mg 4.4 per nm² at 2.70–2.85 Å, Sn–Mg 0.9 per nm² at 2.86 Å, Ag–Ba 2.7 per nm² at 3.45–3.54 Å, Sn–Ba 0.9 per nm² at 3.61 Å", "structure": {"cell_A": [[-8.566, -4.945, 0.0], [5.71, -9.891, 0.0], [0.0, 0.0, 44.8]], "symbols": "Mg Ba Ba O O O O O O W W O O O O O O Ba Ba Mg Mg Ba Ba O O O O O O W W O O O O O O Ba Ba Mg Mg Ba Ba O O O O O O W W O O O O O O Ba Ba Mg Mg Ba Ba O O O O O O W W O O O O O O Ba Ba Mg Mg Ba Ba O O O O O O W W O O O O O O Ba Ba Mg Mg Ba Ba O O O O O O W W O O O O O O Ba Ba Mg Mg Ba Ba O O O O O O W W O O O O O O Ba Ba Mg Mg Ba Ba O O O O O O W W O O O O O O Ba Ba Mg Ag Sn Ag Ag Ag Ag Sn Ag Ag Sn Ag Ag Ag Ag Sn Ag Ag Sn Ag Ag Ag Ag Sn Ag Ag Sn Ag Ag Ag Ag Sn Ag Ag Sn Ag Ag Ag Ag Sn Ag Ag Sn Ag Ag Ag Ag Sn Ag Ag Sn Ag Ag Ag Ag Sn Ag Ag Sn Ag Ag Ag Ag Sn Ag Ag Sn Ag Ag Ag Ag Sn Ag Ag Sn Ag Ag Ag Ag Sn Ag", "substrate_atoms": 160, "positions_from_the_learned_potential_A": [[-0.0, -6.6, 6.91], [-8.43, -4.87, 7.56], [-3.0, -5.03, 7.68], [-4.2, -7.46, 7.69], [-5.71, -4.86, 7.69], [-1.51, -7.47, 7.53], [-1.34, -2.52, 7.48], [-0.0, -4.84, 7.48], [1.35, -2.52, 7.63], [-5.75, -3.32, 8.7], [0.04, -3.28, 8.65], [-4.31, -4.06, 9.84], [-2.81, -6.65, 9.84], [-4.23, -9.04, 9.86], [1.35, -4.12, 9.78], [-0.04, -1.72, 9.78], [-1.38, -4.1, 9.76], [-0.02, -6.61, 10.0], [-5.7, -6.59, 9.84], [-8.56, -4.94, 11.05], [-2.86, -4.95, 11.03], [-0.0, -13.19, 12.22], [-0.0, -3.3, 12.22], [-1.36, -5.81, 12.27], [-2.86, -3.22, 12.27], [1.36, -5.81, 12.27], [-7.08, -5.81, 12.27], [-5.71, -8.17, 12.27], [-4.35, -5.81, 12.27], [0.0, -6.59, 13.39], [-5.71, -6.59, 13.39], [-1.49, -2.44, 14.5], [-0.0, -5.02, 14.5], [-1.36, -7.38, 14.5], [-4.35, -7.38, 14.5], [-5.71, -5.02, 14.5], [-7.08, -7.38, 14.5], [0.0, -0.0, 14.55], [-2.86, -4.95, 14.55], [-2.86, -8.24, 15.72], [-0.0, -3.3, 15.72], [0.0, -6.59, 16.88], [-5.71, -6.59, 16.88], [1.49, -4.16, 16.93], [0.0, -1.58, 16.93], [-4.35, -9.1, 16.93], [-4.22, -4.16, 16.93], [-2.86, -6.52, 16.93], [-1.49, -4.16, 16.93], [0.0, -0.0, 18.05], [-2.86, -4.95, 18.05], [-7.2, -5.73, 19.16], [-5.71, -8.31, 19.16], [1.49, -5.73, 19.16], [-1.49, -5.73, 19.16], [-2.86, -3.37, 19.16], [-4.22, -5.73, 19.16], [-2.86, -8.24, 19.21], [-0.0, -3.3, 19.21], [0.0, -6.59, 20.38], [-5.72, -6.59, 20.38], [0.01, -0.02, 21.61], [-2.85, -4.93, 21.47], [-4.21, -7.47, 21.58], [-5.67, -4.89, 21.62], [-1.44, -7.51, 21.68], [-1.37, -2.48, 21.58], [0.0, -4.87, 21.58], [1.38, -2.49, 21.65], [-2.95, -8.24, 22.75], [-0.0, -3.29, 22.75], [-4.35, -4.06, 23.88], [-2.9, -6.63, 23.8], [-4.22, -9.02, 23.78], [1.26, -4.09, 23.86], [-0.08, -1.78, 23.87], [-1.44, -4.12, 23.72], [-0.02, -6.56, 23.73], [-5.84, -6.62, 23.95], [-2.84, -4.93, 24.7], [2.85, -11.54, 6.91], [-5.58, -9.82, 7.56], [-0.14, -9.97, 7.68], [-1.35, -12.41, 7.69], [-2.85, -9.8, 7.69], [-4.36, -2.52, 7.53], [1.51, -7.47, 7.48], [2.85, -9.79, 7.48], [4.2, -7.46, 7.63], [-2.89, -8.26, 8.7], [2.89, -8.22, 8.65], [-1.45, -9.01, 9.84], [0.04, -11.59, 9.84], [-7.08, -4.09, 9.86], [4.21, -9.07, 9.78], [2.82, -6.67, 9.78], [1.47, -9.04, 9.76], [-2.87, -1.66, 10.0], [-2.85, -11.54, 9.84], [-5.71, -9.89, 11.05], [-0.0, -9.89, 11.03], [-2.86, -8.24, 12.22], [2.86, -8.24, 12.22], [1.49, -10.75, 12.27], [0.0, -8.17, 12.27], [4.22, -10.75, 12.27], [-4.22, -10.75, 12.27], [-2.86, -13.12, 12.27], [-1.49, -10.75, 12.27], [2.86, -11.54, 13.39], [-2.86, -11.54, 13.39], [1.36, -7.38, 14.5], [2.86, -9.96, 14.5], [1.49, -12.33, 14.5], [-1.49, -12.33, 14.5], [-2.86, -9.96, 14.5], [-4.22, -12.33, 14.5], [-5.71, -9.89, 14.55], [0.0, -9.89, 14.55], [-5.71, -3.3, 15.72], [2.86, -8.24, 15.72], [2.86, -11.54, 16.88], [-2.86, -11.54, 16.88], [4.35, -9.1, 16.93], [2.86, -6.52, 16.93], [-7.2, -4.16, 16.93], [-1.36, -9.1, 16.93], [0.0, -11.47, 16.93], [1.36, -9.1, 16.93], [-5.71, -9.89, 18.05], [0.0, -9.89, 18.05], [-4.35, -10.68, 19.16], [-2.86, -13.26, 19.16], [4.35, -10.68, 19.16], [1.36, -10.68, 19.16], [0.0, -8.31, 19.16], [-1.36, -10.68, 19.16], [-5.71, -3.3, 19.21], [2.86, -8.24, 19.21], [-2.85, -1.66, 20.37], [-2.85, -11.54, 20.38], [2.82, -4.95, 21.62], [-0.01, -9.91, 21.45], [-1.35, -12.41, 21.58], [-2.78, -9.84, 21.69], [-4.32, -2.51, 21.61], [1.51, -7.4, 21.6], [2.88, -9.8, 21.58], [4.23, -7.41, 21.68], [-5.74, -3.32, 22.74], [2.86, -8.27, 22.73], [-1.56, -8.99, 24.12], [-0.03, -11.58, 23.78], [-1.35, -13.96, 23.76], [4.1, -9.02, 23.88], [2.76, -6.72, 23.96], [1.41, -9.06, 23.69], [-2.81, -1.65, 23.76], [-2.89, -11.64, 23.87], [0.08, -9.91, 24.67], [2.41, -11.5, 37.61], [-0.44, -6.57, 37.89], [0.96, -9.0, 37.6], [-1.86, -4.1, 37.58], [-3.3, -6.57, 36.97], [-0.46, -11.48, 36.97], [-4.72, -4.09, 37.16], [-1.88, -9.02, 36.94], [-1.15, -5.34, 35.17], [1.67, -10.24, 35.15], [-2.59, -2.86, 35.07], [0.24, -7.75, 35.11], [-1.16, -10.26, 34.3], [-4.04, -5.29, 34.38], [-2.59, -7.79, 34.28], [0.28, -12.77, 34.34], [0.97, -9.01, 32.58], [-1.88, -4.08, 32.58], [-0.45, -6.56, 32.55], [2.4, -11.5, 32.54], [-4.73, -4.07, 31.68], [-1.89, -9.01, 31.68], [-0.45, -11.5, 31.65], [-3.31, -6.56, 31.65], [-2.55, -2.79, 29.93], [0.28, -7.76, 29.92], [1.72, -10.26, 29.89], [-1.14, -5.29, 29.92], [-2.6, -7.81, 29.23], [0.26, -12.75, 29.19], [-4.03, -5.31, 29.18], [-1.18, -10.23, 29.17], [-0.44, -6.48, 27.26], [2.42, -11.42, 27.32], [-1.87, -4.05, 27.24], [0.98, -8.92, 27.2], [-0.48, -11.47, 26.8], [-3.32, -6.55, 26.81], [-1.97, -8.91, 26.36], [-4.72, -4.04, 26.6], [-1.87, -13.98, 37.61], [-4.72, -9.04, 37.89], [-3.32, -11.47, 37.6], [-6.15, -6.58, 37.58], [0.99, -4.1, 36.97], [3.82, -9.01, 36.97], [-0.44, -1.62, 37.16], [2.41, -6.55, 36.94], [-5.43, -7.81, 35.17], [-2.61, -12.71, 35.15], [-6.87, -5.33, 35.07], [-4.04, -10.22, 35.11], [3.12, -7.79, 34.3], [0.24, -2.82, 34.38], [1.69, -5.31, 34.28], [4.56, -10.29, 34.34], [-3.31, -11.49, 32.58], [-6.17, -6.55, 32.58], [-4.73, -9.04, 32.55], [-1.88, -13.97, 32.54], [-0.45, -1.6, 31.68], [2.4, -6.54, 31.68], [3.83, -9.02, 31.65], [0.98, -4.08, 31.65], [-6.93, -5.32, 29.94], [-4.06, -10.28, 29.93], [-2.59, -12.78, 29.87], [-5.5, -7.82, 29.94], [1.7, -5.33, 29.07], [4.59, -10.26, 29.04], [0.27, -2.89, 28.85], [3.11, -7.83, 28.97], [-4.77, -9.02, 27.18], [-1.87, -13.96, 27.13], [-6.14, -6.55, 27.39], [-3.33, -11.48, 27.33], [3.89, -9.06, 26.41], [1.05, -4.16, 26.35], [2.58, -6.55, 26.08], [-0.31, -1.63, 26.28]], "relaxed_positions_A": [[-0.0, -6.6, 6.91], [-8.43, -4.87, 7.56], [-3.0, -5.03, 7.68], [-4.2, -7.46, 7.69], [-5.71, -4.86, 7.69], [-1.51, -7.47, 7.53], [-1.34, -2.52, 7.48], [-0.0, -4.84, 7.48], [1.35, -2.52, 7.63], [-5.75, -3.32, 8.7], [0.04, -3.28, 8.65], [-4.31, -4.06, 9.84], [-2.81, -6.65, 9.84], [-4.23, -9.04, 9.86], [1.35, -4.12, 9.78], [-0.04, -1.72, 9.78], [-1.38, -4.1, 9.76], [-0.02, -6.61, 10.0], [-5.7, -6.59, 9.84], [-8.56, -4.94, 11.05], [-2.86, -4.95, 11.03], [0.0, -13.19, 12.22], [0.0, -3.3, 12.22], [-1.36, -5.81, 12.27], [-2.86, -3.22, 12.27], [1.36, -5.81, 12.27], [-7.08, -5.81, 12.27], [-5.71, -8.17, 12.27], [-4.35, -5.81, 12.27], [0.0, -6.59, 13.39], [-5.71, -6.59, 13.39], [-1.49, -2.44, 14.5], [0.0, -5.02, 14.5], [-1.36, -7.38, 14.5], [-4.35, -7.38, 14.5], [-5.71, -5.02, 14.5], [-7.08, -7.38, 14.5], [0.0, 0.0, 14.55], [-2.86, -4.95, 14.55], [-2.86, -8.24, 15.72], [0.0, -3.3, 15.72], [0.0, -6.59, 16.88], [-5.71, -6.59, 16.88], [1.49, -4.16, 16.93], [0.0, -1.58, 16.93], [-4.35, -9.1, 16.93], [-4.22, -4.16, 16.93], [-2.86, -6.52, 16.93], [-1.49, -4.16, 16.93], [0.0, 0.0, 18.05], [-2.86, -4.95, 18.05], [-7.2, -5.73, 19.16], [-5.71, -8.31, 19.16], [1.49, -5.73, 19.16], [-1.49, -5.73, 19.16], [-2.86, -3.37, 19.16], [-4.22, -5.73, 19.16], [-2.86, -8.24, 19.21], [0.0, -3.3, 19.21], [0.01, -6.59, 20.39], [-5.72, -6.59, 20.38], [0.01, -0.01, 21.61], [-2.86, -4.93, 21.47], [-4.2, -7.47, 21.57], [-5.66, -4.89, 21.62], [-1.44, -7.51, 21.68], [-1.36, -2.47, 21.57], [0.0, -4.86, 21.57], [1.38, -2.49, 21.65], [-2.95, -8.24, 22.75], [-0.01, -3.29, 22.75], [-4.36, -4.06, 23.9], [-2.91, -6.63, 23.79], [-4.23, -9.03, 23.77], [1.26, -4.08, 23.86], [-0.09, -1.78, 23.87], [-1.45, -4.11, 23.7], [-0.02, -6.56, 23.74], [-5.84, -6.63, 23.94], [-2.83, -4.93, 24.72], [2.85, -11.54, 6.91], [-5.58, -9.82, 7.56], [-0.14, -9.97, 7.68], [-1.35, -12.41, 7.69], [-2.85, -9.8, 7.69], [-4.36, -2.52, 7.53], [1.51, -7.47, 7.48], [2.85, -9.79, 7.48], [4.2, -7.46, 7.63], [-2.89, -8.26, 8.7], [2.89, -8.22, 8.65], [-1.45, -9.01, 9.84], [0.04, -11.59, 9.84], [-7.08, -4.09, 9.86], [4.21, -9.07, 9.78], [2.82, -6.67, 9.78], [1.47, -9.04, 9.76], [-2.87, -1.66, 10.0], [-2.85, -11.54, 9.84], [-5.71, -9.89, 11.05], [-0.0, -9.89, 11.03], [-2.86, -8.24, 12.22], [2.86, -8.24, 12.22], [1.49, -10.75, 12.27], [0.0, -8.17, 12.27], [4.22, -10.75, 12.27], [-4.22, -10.75, 12.27], [-2.86, -13.12, 12.27], [-1.49, -10.75, 12.27], [2.86, -11.54, 13.39], [-2.86, -11.54, 13.39], [1.36, -7.38, 14.5], [2.86, -9.96, 14.5], [1.49, -12.33, 14.5], [-1.49, -12.33, 14.5], [-2.86, -9.96, 14.5], [-4.22, -12.33, 14.5], [-5.71, -9.89, 14.55], [0.0, -9.89, 14.55], [-5.71, -3.3, 15.72], [2.86, -8.24, 15.72], [2.86, -11.54, 16.88], [-2.86, -11.54, 16.88], [4.35, -9.1, 16.93], [2.86, -6.52, 16.93], [-7.2, -4.16, 16.93], [-1.36, -9.1, 16.93], [0.0, -11.47, 16.93], [1.36, -9.1, 16.93], [-5.71, -9.89, 18.05], [0.0, -9.89, 18.05], [-4.35, -10.68, 19.16], [-2.86, -13.26, 19.16], [4.35, -10.68, 19.16], [1.36, -10.68, 19.16], [0.0, -8.31, 19.16], [-1.36, -10.68, 19.16], [-5.71, -3.3, 19.21], [2.86, -8.24, 19.21], [-2.85, -1.66, 20.38], [-2.85, -11.54, 20.4], [2.82, -4.95, 21.63], [-0.01, -9.91, 21.46], [-1.34, -12.41, 21.58], [-2.78, -9.84, 21.68], [-4.31, -2.51, 21.62], [1.52, -7.39, 21.6], [2.88, -9.8, 21.58], [4.23, -7.41, 21.68], [-5.74, -3.33, 22.75], [2.85, -8.27, 22.73], [-1.57, -9.0, 24.13], [-0.03, -11.59, 23.79], [-1.36, -13.97, 23.75], [4.09, -9.02, 23.89], [2.76, -6.72, 23.95], [1.4, -9.05, 23.68], [-2.81, -1.64, 23.75], [-2.9, -11.64, 23.87], [0.08, -9.91, 24.69], [2.42, -11.54, 37.61], [-0.43, -6.6, 37.88], [0.97, -9.03, 37.6], [-1.86, -4.14, 37.58], [-3.29, -6.6, 36.97], [-0.45, -11.51, 36.97], [-4.72, -4.12, 37.15], [-1.87, -9.05, 36.94], [-1.14, -5.37, 35.17], [1.68, -10.27, 35.14], [-2.58, -2.89, 35.07], [0.25, -7.78, 35.11], [-1.16, -10.3, 34.3], [-4.03, -5.32, 34.38], [-2.58, -7.82, 34.28], [0.28, -12.8, 34.34], [0.98, -9.05, 32.58], [-1.88, -4.11, 32.58], [-0.44, -6.6, 32.54], [2.41, -11.53, 32.54], [-4.73, -4.1, 31.68], [-1.88, -9.04, 31.68], [-0.44, -11.53, 31.64], [-3.3, -6.59, 31.64], [-2.55, -2.81, 29.91], [0.28, -7.76, 29.9], [1.72, -10.28, 29.91], [-1.16, -5.3, 29.91], [-2.6, -7.82, 29.23], [0.25, -12.74, 29.17], [-4.03, -5.3, 29.15], [-1.18, -10.23, 29.18], [-0.45, -6.51, 27.25], [2.41, -11.44, 27.32], [-1.87, -4.08, 27.26], [1.01, -8.93, 27.2], [-0.52, -11.45, 26.82], [-3.33, -6.58, 26.8], [-2.02, -8.94, 26.36], [-4.76, -4.04, 26.6], [-1.87, -14.01, 37.61], [-4.72, -9.07, 37.88], [-3.31, -11.51, 37.6], [-6.14, -6.61, 37.58], [0.99, -4.13, 36.97], [3.83, -9.04, 36.97], [-0.43, -1.65, 37.15], [2.41, -6.58, 36.94], [-5.43, -7.85, 35.17], [-2.6, -12.74, 35.14], [-6.87, -5.36, 35.07], [-4.03, -10.26, 35.11], [3.13, -7.82, 34.3], [0.25, -2.85, 34.38], [1.7, -5.35, 34.28], [4.57, -10.33, 34.34], [-3.3, -11.52, 32.58], [-6.16, -6.58, 32.58], [-4.72, -9.07, 32.54], [-1.87, -14.0, 32.54], [-0.44, -1.63, 31.68], [2.4, -6.57, 31.68], [3.84, -9.05, 31.64], [0.98, -4.12, 31.64], [-6.93, -5.33, 29.94], [-4.07, -10.28, 29.91], [-2.59, -12.79, 29.89], [-5.48, -7.83, 29.93], [1.69, -5.33, 29.09], [4.58, -10.26, 29.03], [0.28, -2.91, 28.84], [3.1, -7.83, 28.99], [-4.8, -9.04, 27.18], [-1.89, -13.97, 27.16], [-6.14, -6.56, 27.38], [-3.35, -11.51, 27.32], [3.86, -9.04, 26.42], [1.03, -4.17, 26.33], [2.58, -6.54, 26.1], [-0.31, -1.63, 26.28]], "largest_force_eV_per_A": 0.055}, "notes_on_the_results": {"warnings": ["Ba₂MgWO₆'s bare levels, and so the dipole, are those of its partly filled plane, and may be far from a real surface's. So may the line-up, where the crystals hardly bond."]}, "run_times": ["structure search with the learned potential PET-MAD and D3 (240 atoms): 552 s on 16 vCPUs (Intel Xeon).", "r²SCAN+rVV10 potentials and edges of a bulk crystal in our DFT code (10 atoms): 14 s on 16 vCPUs (AMD EPYC).", "HSE06 band edges of a bulk crystal in our DFT code (10 atoms): 14 s on 16 vCPUs (AMD EPYC).", "r²SCAN+rVV10 relaxation of a slab in our DFT code, 3 runs (80 to 240 atoms): 90 to 1,367 s each on 16 vCPUs (Intel Xeon).", "r²SCAN+rVV10 single point of a slab in our DFT code (240 atoms): 967 s on 60 vCPUs (Intel Xeon).", "r²SCAN+rVV10 single point of a slab in our DFT code, 2 runs (80 to 160 atoms): 190 to 398 s each on 16 vCPUs (Intel Xeon)."]}